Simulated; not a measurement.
{"series": "Adsorption of substituted benzenes on Ir(111), with a quarter layer of O in fcc hollows (2×2)", "what_changes": "the substituent", "about": "These values are gathered from the members' own records, and the series may have further members that aren't given here. A pair of members is compared in the methods that have both. The methods disagree on it if two put it in opposite orders, each by more than any stated margin, and it's otherwise too close to tell if one is within that margin. Signs are counted likewise. A percentage is null where the mean size is within the margin. Agreement between methods doesn't show that they're right.", "quantities": [{"quantity": "adsorption energy, in eV", "methods_and_checks": ["Plane-wave PAW DFT, with one adsorbate in a periodic slab's cell. A learned potential proposed the poses, r²SCAN+rVV10 relaxed the best, and the other functionals took its lowest structure, which they relaxed again on metals and left as it was elsewhere, so another form may be lower in them. Each value is for the lowest structure found in which the adsorbate stays whole, counted from the clean slab and the free adsorbate, and is negative for binding. A member that reacted in every start, or in effect in its lowest structure, is missing. Reactions weren't searched for and no barrier was calculated, so a member with no remark on a lower product may be only metastable too. Members can also differ in their cell, as each one's coverage shows, and unlike surfaces in their slab's thickness and in how fully they're ended."], "members": [{"member": "C6H6", "note": "1.0 per nm²; C bonded to the surface's Ir at 2.14 Å, with 2 Ir–O bonds of the slab opened; its class is unchecked against measurements", "r²SCAN+rVV10": -1.77, "rev-vdW-DF2": -1.48, "vdW-DF2": 0.51}, {"member": "aniline", "note": "1.0 per nm²; C bonded to the surface's Ir at 2.13 Å, with 2 Ir–O bonds of the slab opened; its class is unchecked against measurements", "r²SCAN+rVV10": -2.12, "rev-vdW-DF2": -1.77, "vdW-DF2": -0.11}, {"member": "phenol", "note": "1.0 per nm²; C bonded to the surface's O at 1.38 Å, with 2 Ir–O bonds of the slab opened; its class is unchecked against measurements", "r²SCAN+rVV10": -2.03, "rev-vdW-DF2": -1.71, "vdW-DF2": 0.24}], "agreement": {"margin": 0.05, "all methods": {"on_each_member's_sign": {"agree": 1, "disagree": 2}, "on_each_pair's_order": {"agree": 3, "disagree": 0}}, "rev-vdW-DF2 against r²SCAN+rVV10": {"on_each_member's_sign": {"agree": 3, "disagree": 0}, "on_each_pair's_order": {"agree": 3, "disagree": 0}, "mean_difference": 0.32, "mean_absolute_difference_as_percent_of_the_mean_size": 16.2, "mean_absolute_difference_in_changes_between_members_as_percent_of_their_mean_size": 17.1}, "vdW-DF2 against r²SCAN+rVV10": {"on_each_member's_sign": {"agree": 1, "disagree": 2}, "on_each_pair's_order": {"agree": 3, "disagree": 0}, "mean_difference": 2.19, "mean_absolute_difference_as_percent_of_the_mean_size": 110.8, "mean_absolute_difference_in_changes_between_members_as_percent_of_their_mean_size": 77.1}}}]}